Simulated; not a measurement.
{"material": "P2₁/c Ba₃P₁₄(10-1) on P6₃/mmc BaAgSb(10-12)", "family": "junctions of semiconductors and insulators", "design": {"substrate": "BaAgSb", "film": "Ba3P14", "fit": 1}, "method": "One abrupt interface between two stoichiometric slabs in vacuum, at 0 K, with the film strained to the substrate. Indices are on the axes of each space group's standard setting. Each crystal was relaxed beforehand in r²SCAN+rVV10 in VASP. The learned potential PET-MAD ranked its faces and endings, and with D3 chose the arrangement, and but for magnetic metals and some other magnets set the film's thinning and inner displacements and each slab's far face, which DFT holds as they are. r²SCAN+rVV10 in our DFT code (PAW, 480 eV, dipole correction) relaxed up to 6 Å on each side of the interface, and the same atoms of each slab alone, for up to three pairs of endings. The values are those of the pair with the highest work of separation less the cost of its two cuts, which is the potential's less what the bare slabs gain in DFT. Band edges are those of the unstrained bulk crystals in HSE06, plus any spin–orbit shift from r²SCAN in VASP, lined up by the atoms' potentials in each slab's middle, and followed to the interface along any field there.", "check_against_measurements": {"summary": "The valence offsets were compared with published measurements on 103 pairs, whatever face was measured, and the conduction offsets on 40, many of them derived from measured gaps. They were 0.91 and 0.93 eV off (root mean square). Half of the valence offsets were within 0.38 eV, but 19 missed by over 1 eV, and the worst by 3.9 eV. Sorted afterwards, those with a face that is said to be made neutral by a partly filled plane, or with a warning of a field, did no better than predicting no change, and those with a gap of over 6 eV were about 1.2 eV off. The work and the dipole are unchecked. About a fifth of the library was added after this comparison: most of its magnets, ordered alloys and semimetals, every crystal of over 24 atoms, and those with Pr, Nd or a noble gas.", "properties": {"valence offset": {"bar": "missed, with a mean error in a change of 0.92 eV, against a bar of 0.35 and 1.76 for predicting no change", "least_change_taken_as_resolved": "0.95 eV"}, "conduction offset": {"bar": "missed, with a mean error in a change of 0.70 eV, against a bar of 0.35 and 1.42 for predicting no change", "least_change_taken_as_resolved": "0.95 eV"}}}, "warnings": ["Only those faces of Ba₃P₁₄ that have small cells were tried, so it may have one of lower energy.", "Nothing tests how far the two crystals would react in time, or whether this interface could be grown. Other faces, endings or oxygen contents can give very different values."], "caution": "Some of these results are doubtful; see the notes after them.", "substrate": {"formula": "BaAgSb", "space_group": "P6_3/mmc", "lattice_lengths_A": [4.844, 4.844, 9.208], "face": "(10-12)", "cells_in_the_ending": 1, "outer_planes_before_relaxing": "AgSb, Ba₂ at 0.5 Å, AgSb at 1.0 Å", "on_the_relaxed_bare_face": "each element's outermost atom lies at a depth of 0.0 Å for Sb, 0.2 Å for Ag and 0.3 Å for Ba", "hse06_gap_eV": 0.35, "r2scan_rvv10_gap_without_spin_orbit_coupling_eV": 0.26, "spin_orbit_coupling_included": true, "bare_ionisation_energy_eV": 3.27, "bare_electron_affinity_eV": 2.92}, "film": {"formula": "Ba3P14", "space_group": "P2_1/c", "lattice_lengths_A": [6.536, 12.994, 11.892], "face": "(10-1)", "cells_in_the_ending": 1, "outer_planes_before_relaxing": "P, P at 0.4 Å, Ba at 0.8 Å, P₂ at 1.8 Å (the cut goes through a plane of P₅, and leaves it partly filled, with P)", "on_the_relaxed_bare_face": "each element's outermost atom lies at a depth of 0.0 Å for P and 1.2 Å for Ba", "note": "The lattice lengths are the unstrained crystal's, and the bare levels the strained film's.", "hse06_gap_eV": 2.43, "r2scan_rvv10_gap_without_spin_orbit_coupling_eV": 1.98, "spin_orbit_coupling_included": true, "bare_ionisation_energy_eV": 5.11, "bare_electron_affinity_eV": 2.68}, "fit": "1 cell of Ba₃P₁₄(10-1) on 2 of BaAgSb(10-12), with [101] along [1-210], in 120.7 Å² and 198 atoms; the film is strained by −3.0% and −4.1% in the plane and +3.2% along its normal", "values": {"valence_offset_eV": -2.15, "conduction_offset_eV": -0.07, "work_of_separation_J_per_m2": 0.51, "shortest_distance_across_A": 2.52, "interface_dipole_eV": -0.3, "alignment": "between types I and II, as the two conduction edges are nearly level"}, "standard_errors": {}, "definitions": {"valence_offset_eV": "The film's valence edge less the substrate's.", "conduction_offset_eV": "The film's conduction edge less the substrate's.", "work_of_separation_J_per_m2": "The energy to part the interface into two relaxed slabs, with the film still strained.", "shortest_distance_across_A": "The shortest distance between an atom of the substrate and one of the film.", "interface_dipole_eV": "How far joining raises the film's levels against the substrate's, from where a common vacuum level puts them."}, "search": ["the learned potential PET-MAD, with D3's dispersion, relaxed 32 placings, and has a work of separation of 0.55 J/m² for this one", "BaAgSb ends, before relaxing and in one cell of its face, in AgSb, Ba₂ at 0.5 Å, AgSb at 1.0 Å", "Ba₃P₁₄ ends, before relaxing and in one cell of its face, in P, P at 0.4 Å, Ba at 0.8 Å, P₂ at 1.8 Å (the cut goes through a plane of P₅, and leaves it partly filled, with P)"], "other_endings": [], "bonding": "shortest distance across 2.52 Å (P–Ag, the film's atom first); contacts within 1.17 times their covalent radii and 0.7 Å of both atoms' shortest: P–Ag 2.5 per nm² at 2.52–2.63 Å, P–Ba 1.7 per nm² at 3.06–3.47 Å, Ba–Ag 0.8 per nm² at 3.35 Å, Ba–Sb 2.5 per nm² at 3.58–4.00 Å", "structure": {"cell_A": [[9.688, 0.0, 0.0], [0.0, 12.457, 0.0], [0.0, 0.0, 60.48]], "symbols": "Ag Sb Ba Ba Ag Sb Ag Sb Ba Ba Ag Sb Ag Sb Ba Ba Ag Sb Ag Sb Ba Ba Ag Sb Ag Sb Ba Ba Ag Sb Ag Sb Ba Ba Ag Sb Ag Sb Ba Ba Ag Sb Ag Sb Ba Ba Ag Sb Ag Sb Ba Ba Ag Sb Ag Sb Ba Ba Ag Sb Ag Sb Ba Ba Ag Sb Ag Sb Ba Ba Ag Sb Ag Sb Ba Ba Ag Sb Ag Sb Ba Ba Ag Sb Ag Sb Ba Ba Ag Sb Ag Sb Ba Ba Ag Sb P P Ba P P P P P Ba P P P P P P P Ba Ba P P P P P P P Ba P P P P P P P Ba Ba P P P P P P P Ba P P P P P P P Ba Ba P P P P P P P Ba P P P P P P P Ba Ba P P P P P P P Ba P P P P P P P Ba Ba P P P P P P P Ba P P P P P Ba P P", "substrate_atoms": 96, "positions_from_the_learned_potential_A": [[2.42, 1.59, 7.42], [4.85, 7.75, 7.17], [2.42, 5.28, 7.48], [0.0, 11.23, 7.66], [2.43, 8.71, 8.13], [0.0, 2.49, 8.0], [4.85, 4.4, 10.1], [2.42, 10.69, 10.14], [0.0, 7.98, 10.67], [2.42, 1.77, 10.75], [0.0, 11.58, 11.21], [2.42, 5.3, 11.19], [2.42, 7.2, 13.27], [4.84, 0.97, 13.27], [2.42, 10.79, 13.79], [0.0, 4.56, 13.79], [2.42, 1.92, 14.3], [0.0, 8.14, 14.3], [4.84, 10.03, 16.37], [2.42, 3.8, 16.37], [0.0, 1.16, 16.89], [2.42, 7.38, 16.89], [0.0, 4.74, 17.4], [2.42, 10.97, 17.4], [2.42, 0.4, 19.47], [4.84, 6.62, 19.47], [2.42, 3.98, 19.99], [-0.0, 10.21, 19.99], [2.42, 7.57, 20.5], [0.0, 1.34, 20.5], [4.84, 3.22, 22.57], [2.42, 9.45, 22.57], [-0.0, 6.81, 23.09], [2.42, 0.58, 23.09], [0.0, 10.39, 23.61], [2.42, 4.16, 23.61], [2.46, 6.02, 25.7], [4.83, 12.3, 25.64], [2.48, 9.62, 26.23], [9.67, 3.38, 26.23], [2.39, 0.76, 26.72], [0.03, 6.95, 26.67], [4.87, 8.81, 29.1], [2.37, 2.68, 28.75], [0.03, 12.44, 29.39], [2.58, 6.17, 29.39], [9.59, 3.33, 29.87], [2.34, 9.92, 29.72], [7.27, 1.59, 7.42], [0.01, 7.75, 7.17], [7.27, 5.28, 7.48], [4.85, 11.23, 7.66], [7.27, 8.71, 8.13], [4.85, 2.49, 8.0], [0.0, 4.4, 10.1], [7.27, 10.69, 10.14], [4.84, 7.98, 10.67], [7.27, 1.77, 10.75], [4.85, 11.58, 11.21], [7.27, 5.3, 11.19], [7.27, 7.2, 13.27], [9.69, 0.97, 13.27], [7.27, 10.79, 13.79], [4.84, 4.56, 13.79], [7.27, 1.92, 14.3], [4.84, 8.14, 14.3], [9.69, 10.03, 16.37], [7.27, 3.8, 16.37], [4.84, 1.16, 16.89], [7.27, 7.38, 16.89], [4.84, 4.74, 17.4], [7.27, 10.97, 17.4], [7.27, 0.4, 19.47], [9.69, 6.62, 19.47], [7.27, 3.98, 19.99], [4.84, 10.21, 19.99], [7.27, 7.57, 20.5], [4.84, 1.34, 20.5], [9.69, 3.22, 22.57], [7.27, 9.45, 22.57], [4.84, 6.81, 23.09], [7.27, 0.58, 23.09], [4.84, 10.39, 23.61], [7.27, 4.16, 23.61], [7.27, 6.05, 25.64], [9.69, 12.27, 25.65], [7.22, 9.65, 26.24], [4.83, 3.39, 26.18], [7.28, 0.73, 26.7], [4.86, 7.01, 26.75], [0.01, 8.91, 28.61], [7.21, 2.64, 28.68], [4.79, 12.39, 29.23], [7.3, 6.26, 29.08], [4.8, 3.47, 29.7], [7.36, 10.0, 29.78], [4.49, 12.1, 53.31], [5.31, 1.63, 52.91], [1.45, 0.35, 52.11], [7.13, 1.27, 51.75], [3.96, 2.28, 51.31], [4.61, 11.33, 51.32], [1.23, 9.51, 51.01], [8.86, 10.3, 50.74], [2.56, 5.03, 50.26], [6.3, 12.37, 50.3], [9.27, 4.17, 49.94], [4.16, 0.61, 49.91], [0.84, 11.21, 49.55], [1.36, 7.82, 49.71], [0.51, 2.24, 49.47], [7.89, 8.91, 49.41], [6.26, 3.03, 49.04], [3.89, 9.46, 48.55], [2.27, 2.65, 48.21], [9.61, 8.42, 48.17], [8.83, 1.5, 47.95], [9.29, 4.95, 47.93], [6.06, 6.75, 47.74], [0.88, 10.32, 47.6], [3.94, 5.97, 47.46], [7.48, 11.2, 47.19], [1.29, 3.99, 46.82], [4.37, 11.97, 46.52], [8.87, 3.18, 46.59], [5.63, 4.97, 46.42], [6.12, 8.42, 46.34], [5.28, 1.46, 46.14], [3.02, 7.29, 46.05], [1.35, 0.63, 45.71], [8.71, 6.86, 45.23], [7.04, 1.07, 44.89], [4.78, 7.68, 44.8], [3.93, 2.19, 44.59], [4.44, 11.2, 44.51], [1.18, 9.41, 44.36], [5.69, 5.73, 44.41], [8.75, 10.19, 44.09], [2.6, 4.96, 43.78], [6.12, 12.22, 43.46], [9.19, 4.19, 43.15], [4.0, 0.53, 43.21], [0.76, 11.18, 43.05], [1.26, 7.74, 42.98], [0.41, 2.24, 42.76], [7.83, 8.86, 42.67], [6.17, 3.07, 42.34], [3.85, 9.29, 41.86], [2.18, 2.62, 41.53], [9.6, 8.47, 41.43], [8.75, 1.51, 41.21], [9.27, 4.95, 41.14], [6.02, 6.75, 40.97], [0.83, 10.42, 41.04], [3.89, 5.97, 40.73], [7.42, 11.19, 40.41], [1.27, 3.94, 40.1], [4.32, 11.96, 39.77], [8.82, 3.18, 39.84], [5.58, 4.97, 39.68], [6.07, 8.42, 39.6], [5.23, 1.46, 39.39], [2.97, 7.29, 39.3], [1.3, 0.63, 38.97], [8.66, 6.86, 38.49], [6.99, 1.07, 38.15], [4.73, 7.68, 38.06], [3.88, 2.19, 37.85], [4.36, 11.21, 37.75], [1.14, 9.73, 37.72], [5.61, 5.73, 37.66], [8.7, 10.4, 37.39], [2.46, 4.93, 37.02], [6.07, 12.22, 36.71], [9.19, 4.57, 35.65], [3.94, 0.54, 36.44], [0.67, 11.38, 36.22], [1.32, 7.94, 36.51], [0.23, 2.49, 35.45], [7.77, 8.96, 36.06], [6.31, 3.15, 35.78], [3.94, 9.25, 35.18], [2.19, 2.72, 34.55], [9.59, 8.48, 34.98], [8.66, 1.84, 33.74], [9.56, 5.24, 33.61], [5.92, 6.65, 34.39], [0.78, 10.39, 34.3], [3.67, 6.18, 34.13], [7.5, 11.3, 33.84], [1.62, 4.0, 32.91], [9.24, 3.42, 32.37], [5.19, 4.83, 33.29], [6.36, 8.16, 32.87], [3.02, 7.48, 32.53], [9.66, 8.22, 31.93], [4.88, 7.49, 31.4], [5.34, 5.36, 31.25]], "relaxed_positions_A": [[2.42, 1.59, 7.42], [4.85, 7.75, 7.17], [2.42, 5.28, 7.48], [0.0, 11.23, 7.66], [2.43, 8.71, 8.13], [0.0, 2.49, 8.0], [4.85, 4.4, 10.1], [2.42, 10.69, 10.14], [0.0, 7.98, 10.67], [2.42, 1.77, 10.75], [0.0, 11.58, 11.21], [2.42, 5.3, 11.19], [2.42, 7.2, 13.27], [4.84, 0.97, 13.27], [2.42, 10.79, 13.79], [0.0, 4.56, 13.79], [2.42, 1.92, 14.3], [0.0, 8.14, 14.3], [4.84, 10.03, 16.37], [2.42, 3.8, 16.37], [0.0, 1.16, 16.89], [2.42, 7.38, 16.89], [0.0, 4.74, 17.4], [2.42, 10.97, 17.4], [2.42, 0.4, 19.47], [4.84, 6.62, 19.47], [2.42, 3.98, 19.99], [0.0, 10.21, 19.99], [2.42, 7.57, 20.5], [0.0, 1.34, 20.5], [4.84, 3.22, 22.57], [2.42, 9.45, 22.57], [0.0, 6.81, 23.09], [2.42, 0.58, 23.09], [0.0, 10.39, 23.61], [2.42, 4.16, 23.61], [2.47, 6.04, 25.68], [4.83, 12.29, 25.67], [2.48, 9.64, 26.23], [9.68, 3.38, 26.22], [2.41, 0.77, 26.73], [0.05, 6.96, 26.69], [4.88, 8.8, 29.09], [2.38, 2.68, 28.79], [0.05, 12.44, 29.34], [2.56, 6.17, 29.31], [9.6, 3.3, 29.87], [2.35, 9.9, 29.77], [7.27, 1.59, 7.42], [0.01, 7.75, 7.17], [7.27, 5.28, 7.48], [4.85, 11.23, 7.66], [7.27, 8.71, 8.13], [4.85, 2.49, 8.0], [0.0, 4.4, 10.1], [7.27, 10.69, 10.14], [4.84, 7.98, 10.67], [7.27, 1.77, 10.75], [4.85, 11.58, 11.21], [7.27, 5.3, 11.19], [7.27, 7.2, 13.27], [9.69, 0.97, 13.27], [7.27, 10.79, 13.79], [4.84, 4.56, 13.79], [7.27, 1.92, 14.3], [4.84, 8.14, 14.3], [9.69, 10.03, 16.37], [7.27, 3.8, 16.37], [4.84, 1.16, 16.89], [7.27, 7.38, 16.89], [4.84, 4.74, 17.4], [7.27, 10.97, 17.4], [7.27, 0.4, 19.47], [9.69, 6.62, 19.47], [7.27, 3.98, 19.99], [4.84, 10.21, 19.99], [7.27, 7.57, 20.5], [4.84, 1.34, 20.5], [9.69, 3.22, 22.57], [7.27, 9.45, 22.57], [4.84, 6.81, 23.09], [7.27, 0.58, 23.09], [4.84, 10.39, 23.61], [7.27, 4.16, 23.61], [7.27, 6.06, 25.62], [9.69, 12.27, 25.67], [7.23, 9.66, 26.24], [4.83, 3.39, 26.16], [7.27, 0.73, 26.7], [4.87, 7.01, 26.75], [0.01, 8.92, 28.64], [7.21, 2.63, 28.71], [4.8, 12.38, 29.24], [7.31, 6.2, 29.02], [4.81, 3.46, 29.71], [7.37, 10.0, 29.85], [4.48, 12.11, 53.29], [5.3, 1.65, 52.89], [1.44, 0.36, 52.09], [7.12, 1.28, 51.73], [3.95, 2.3, 51.29], [4.6, 11.35, 51.3], [1.22, 9.53, 50.99], [8.85, 10.32, 50.72], [2.55, 5.05, 50.24], [6.29, 12.38, 50.29], [9.26, 4.18, 49.92], [4.15, 0.63, 49.89], [0.83, 11.22, 49.53], [1.35, 7.84, 49.69], [0.5, 2.25, 49.45], [7.88, 8.93, 49.39], [6.25, 3.05, 49.02], [3.88, 9.47, 48.53], [2.26, 2.66, 48.19], [9.6, 8.43, 48.15], [8.82, 1.52, 47.93], [9.28, 4.97, 47.91], [6.05, 6.77, 47.72], [0.87, 10.34, 47.58], [3.93, 5.99, 47.44], [7.47, 11.22, 47.17], [1.28, 4.0, 46.8], [4.36, 11.99, 46.5], [8.86, 3.2, 46.57], [5.62, 4.99, 46.4], [6.11, 8.44, 46.32], [5.27, 1.47, 46.12], [3.01, 7.31, 46.03], [1.34, 0.65, 45.69], [8.7, 6.88, 45.21], [7.03, 1.09, 44.87], [4.77, 7.7, 44.78], [3.92, 2.21, 44.57], [4.43, 11.22, 44.49], [1.17, 9.42, 44.34], [5.68, 5.75, 44.39], [8.74, 10.21, 44.07], [2.59, 4.98, 43.76], [6.11, 12.23, 43.44], [9.18, 4.21, 43.13], [3.99, 0.54, 43.19], [0.75, 11.2, 43.03], [1.25, 7.75, 42.96], [0.4, 2.25, 42.74], [7.82, 8.87, 42.65], [6.16, 3.09, 42.32], [3.84, 9.3, 41.84], [2.17, 2.64, 41.51], [9.59, 8.49, 41.41], [8.74, 1.53, 41.19], [9.26, 4.97, 41.12], [6.01, 6.77, 40.95], [0.82, 10.43, 41.02], [3.88, 5.99, 40.71], [7.41, 11.21, 40.39], [1.26, 3.96, 40.08], [4.31, 11.98, 39.75], [8.81, 3.2, 39.82], [5.57, 4.99, 39.66], [6.06, 8.44, 39.58], [5.22, 1.47, 39.37], [2.96, 7.31, 39.28], [1.29, 0.65, 38.95], [8.65, 6.88, 38.47], [6.98, 1.09, 38.13], [4.72, 7.7, 38.04], [3.87, 2.21, 37.83], [4.36, 11.22, 37.73], [1.14, 9.72, 37.71], [5.61, 5.74, 37.65], [8.71, 10.41, 37.39], [2.47, 4.95, 36.96], [6.07, 12.23, 36.69], [9.19, 4.55, 35.72], [3.94, 0.55, 36.42], [0.68, 11.38, 36.23], [1.31, 7.93, 36.49], [0.23, 2.47, 35.53], [7.77, 9.0, 36.04], [6.31, 3.17, 35.73], [3.89, 9.27, 35.11], [2.17, 2.68, 34.57], [9.59, 8.51, 34.96], [8.66, 1.77, 33.85], [9.51, 5.2, 33.67], [5.88, 6.66, 34.4], [0.77, 10.41, 34.3], [3.64, 6.15, 34.08], [7.46, 11.26, 33.64], [1.56, 3.96, 32.94], [9.16, 3.34, 32.44], [5.2, 4.83, 33.28], [6.34, 8.15, 32.89], [3.02, 7.48, 32.49], [9.65, 8.14, 31.9], [4.9, 7.49, 31.38], [5.39, 5.37, 31.25]], "largest_force_eV_per_A": 0.033}, "notes_on_the_results": {"warnings": ["Ba₃P₁₄'s bare levels, and so the dipole, are those of its partly filled plane, and may be far from a real surface's. So may the line-up, where the crystals hardly bond.", "The joined cell has rearranged, moving an atom of Ba in Ba₃P₁₄ by 1.6 Å, and another search could end elsewhere."]}, "run_times": ["structure search with the learned potential PET-MAD and D3 (198 atoms): 957 s on 16 vCPUs (AMD EPYC).", "r²SCAN+rVV10 potentials and edges of a bulk crystal in our DFT code, 2 runs (6 to 34 atoms): 6 to 13 s each on 16 vCPUs (AMD EPYC).", "HSE06 band edges of a bulk crystal in our DFT code (6 atoms): 11 s on 16 vCPUs (AMD EPYC).", "HSE06 band edges of a bulk crystal in our DFT code (34 atoms): 10 s on 60 vCPUs (AMD EPYC).", "r²SCAN+rVV10 relaxation of a slab in our DFT code, 3 runs (96 to 198 atoms): 96 to 922 s each on 16 vCPUs (AMD EPYC).", "r²SCAN+rVV10 single point of a slab in our DFT code, 3 runs (96 to 198 atoms): 38 to 209 s each on 16 vCPUs (AMD EPYC)."]}